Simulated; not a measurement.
{"series": "The 180° wall on (110), in bulk PbTiO₃ that is strained across its polar axis", "what_changes": "the biaxial strain", "about": "These values are gathered from the members' own records, and the series may have further members that aren't given here. A pair of members is compared in the methods that have both. The methods disagree on it if two put it in opposite orders, each by more than any stated margin, and it's otherwise too close to tell if one is within that margin. Signs are counted likewise. A percentage is null where the mean size is within the margin. Agreement between methods doesn't show that they're right.", "quantities": [{"quantity": "the wall's energy, in mJ/m²", "methods_and_checks": ["Plane-wave PAW DFT at 0 K in the DFT code. r²SCAN+rVV10, r²SCAN and PBEsol each have their own structures, and the LDA and HSE06 are single points on the first's. No directly measured wall energy was found to check these against."], "members": [{"member": "−2%", "r²SCAN+rVV10": 269.1, "r²SCAN": 281.5, "PBEsol": 258.0, "LDA": 254.1, "HSE06": 275.4}, {"member": "−1%", "r²SCAN+rVV10": 235.2, "r²SCAN": 278.5, "PBEsol": 235.2, "LDA": 227.6, "HSE06": 245.7}, {"member": "0%", "r²SCAN+rVV10": 192.7, "r²SCAN": 262.4, "PBEsol": 197.1, "LDA": 192.8, "HSE06": 207.3}, {"member": "+1%", "r²SCAN+rVV10": 155.3, "r²SCAN": 234.1, "PBEsol": 156.0, "LDA": 158.4, "HSE06": 172.8}], "agreement": {"margin": 2.0, "all methods": {"on_each_member's_sign": {"agree": 4, "disagree": 0}, "on_each_pair's_order": {"agree": 6, "disagree": 0}}, "r²SCAN against r²SCAN+rVV10": {"on_each_member's_sign": {"agree": 4, "disagree": 0}, "on_each_pair's_order": {"agree": 6, "disagree": 0}, "mean_difference": 51.0, "mean_absolute_difference_as_percent_of_the_mean_size": 24.0, "mean_absolute_difference_in_changes_between_members_as_percent_of_their_mean_size": 58.8}, "PBEsol against r²SCAN+rVV10": {"on_each_member's_sign": {"agree": 4, "disagree": 0}, "on_each_pair's_order": {"agree": 6, "disagree": 0}, "mean_difference": -1.5, "mean_absolute_difference_as_percent_of_the_mean_size": 1.9, "mean_absolute_difference_in_changes_between_members_as_percent_of_their_mean_size": 12.3}, "LDA against r²SCAN+rVV10": {"on_each_member's_sign": {"agree": 4, "disagree": 0}, "on_each_pair's_order": {"agree": 6, "disagree": 0}, "mean_difference": -4.85, "mean_absolute_difference_as_percent_of_the_mean_size": 3.0, "mean_absolute_difference_in_changes_between_members_as_percent_of_their_mean_size": 16.2}, "HSE06 against r²SCAN+rVV10": {"on_each_member's_sign": {"agree": 4, "disagree": 0}, "on_each_pair's_order": {"agree": 6, "disagree": 0}, "mean_difference": 12.2, "mean_absolute_difference_as_percent_of_the_mean_size": 5.7, "mean_absolute_difference_in_changes_between_members_as_percent_of_their_mean_size": 9.8}}}, {"quantity": "the barrier to one step of the whole wall, in mJ/m²", "methods_and_checks": ["Plane-wave PAW DFT at 0 K in the DFT code. r²SCAN+rVV10, r²SCAN and PBEsol each have their own structures, and the LDA and HSE06 are single points on the first's. These barriers are for a periodic cell, and none has been checked against a measurement. In AlN eight defects' effects on one changed by 100% of their mean size, on average, in a cell of twice the area."], "members": [{"member": "−2%", "r²SCAN+rVV10": 326.5, "r²SCAN": 565.1, "PBEsol": 410.8, "LDA": 356.0, "HSE06": 374.5}, {"member": "−1%", "r²SCAN+rVV10": 209.8, "r²SCAN": 463.6, "PBEsol": 284.0, "LDA": 233.7, "HSE06": 249.8}, {"member": "0%", "r²SCAN+rVV10": 112.2, "r²SCAN": 350.3, "PBEsol": 158.7, "LDA": 126.7, "HSE06": 140.1}, {"member": "+1%", "r²SCAN+rVV10": 49.2, "r²SCAN": 231.2, "PBEsol": 70.4, "LDA": 55.9, "HSE06": 64.6}], "agreement": {"margin": 2.0, "all methods": {"on_each_member's_sign": {"agree": 4, "disagree": 0}, "on_each_pair's_order": {"agree": 6, "disagree": 0}}, "r²SCAN against r²SCAN+rVV10": {"on_each_member's_sign": {"agree": 4, "disagree": 0}, "on_each_pair's_order": {"agree": 6, "disagree": 0}, "mean_difference": 228.0, "mean_absolute_difference_as_percent_of_the_mean_size": 130.8, "mean_absolute_difference_in_changes_between_members_as_percent_of_their_mean_size": 23.2}, "PBEsol against r²SCAN+rVV10": {"on_each_member's_sign": {"agree": 4, "disagree": 0}, "on_each_pair's_order": {"agree": 6, "disagree": 0}, "mean_difference": 56.5, "mean_absolute_difference_as_percent_of_the_mean_size": 32.4, "mean_absolute_difference_in_changes_between_members_as_percent_of_their_mean_size": 23.3}, "LDA against r²SCAN+rVV10": {"on_each_member's_sign": {"agree": 4, "disagree": 0}, "on_each_pair's_order": {"agree": 6, "disagree": 0}, "mean_difference": 18.6, "mean_absolute_difference_as_percent_of_the_mean_size": 10.7, "mean_absolute_difference_in_changes_between_members_as_percent_of_their_mean_size": 8.4}, "HSE06 against r²SCAN+rVV10": {"on_each_member's_sign": {"agree": 4, "disagree": 0}, "on_each_pair's_order": {"agree": 6, "disagree": 0}, "mean_difference": 32.8, "mean_absolute_difference_as_percent_of_the_mean_size": 18.8, "mean_absolute_difference_in_changes_between_members_as_percent_of_their_mean_size": 11.8}}}]}